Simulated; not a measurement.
{"formula": "CuCr4GeS8", "space_group": "F-43m", "property": "magnetocrystalline anisotropy and orbital moments", "method": {"name": "r²SCAN with spin–orbit coupling, by second variation with a local stand-in for r²SCAN's exchange–correlation kernel in the spins' response", "program": "dft", "known_error": "We haven't tested its orbital moments against measurements."}, "notes": ["Orbital moments are means over a site's atoms, within atomic spheres, in second variation, and positive where parallel to the atom's spin.", "The finest k-mesh has 216 points, with 141 empty bands and a smearing of 0.1 eV.", "An element's sites are numbered as they come in the structure.", "The remaining notes are on the crystal's structure and ground state.", "Without a U, r²SCAN can turn an insulating sulfide or selenide with moments into a metal, as r²SCAN did GaV₄S₈ in our tests, though most such metals had no gap in HSE06 either.", "r²SCAN can give a metal moments that are too large, or that the real one lacks, and can choose the wrong order."], "values": {"anisotropy_constant_MJ_per_m3": null, "spin_magnetisation_T": 0.52, "orbital_moments_μB": {"spins along a": {"Cu": 0.007, "Cr": -0.019}}}, "structure": {"cell": {"a": 9.994}, "sites": [["Cu", "4a", 0, 0, 0], ["Cr", "16e", 0.6287, 0.6287, 0.6287], ["Ge", "4c", 0.25, 0.25, 0.25], ["S", "16e", 0.387, 0.387, 0.387], ["S", "16e", 0.8669, 0.8669, 0.8669]], "relaxed_in": "r²SCAN", "starting_structure": "a guess, made by putting other elements into another crystal's structure, and relaxing or resizing it with learned potentials"}, "ground_state": {"method": "r²SCAN", "program": "dft", "energy_above_hull_meV_per_atom": 4, "magnetic_order": "ferromagnetic"}, "notes_on_the_results": {"notes": ["Spin–orbit coupling is added to the collinear state by second variation. In r²SCAN the spin moments within atomic spheres are Cu −0.06, Cr 2.70, Ge −0.08, S1 −0.10, S2 −0.07 μB.", "The crystal and its order are cubic, so to second order in the coupling no direction is favoured. The fourth-order constant that is left isn't calculated. In a metal it is usually some hundredths of a MJ/m³, but can be much more where an atom has a large orbital moment."]}, "run_times": {"this_property": ["r²SCAN single point with force-theorem magnetic anisotropy (14 atoms, 6×6×6 k-mesh, spin-polarised): 49 s on 16 vCPUs (AMD EPYC)."]}}